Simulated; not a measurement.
{"series": "Thermal ALD on HfSi(210) with Si2Cl6 and then H2", "what_changes": "the metal's precursor", "about": "These values are gathered from the members' own records, and the series may have further members that aren't given here. A pair of members is compared in the methods that have both. The methods disagree on it if two put it in opposite orders, each by more than any stated margin, and it's otherwise too close to tell if one is within that margin. Signs are counted likewise. A percentage is null where the mean size is within the margin. Agreement between methods doesn't show that they're right.", "quantities": [{"quantity": "the lowest temperature at which the film grows, limited or not, in K", "methods_and_checks": ["Our own mean-field simulations of thermal ALD on one face of the film, every 25 °C from 50 to 650 °C, with rate constants from plane-wave DFT: rev-vdW-DF2's structures and vibrations, and each functional's single points. Doses are 10 Pa of the precursor for 2 s and 100 Pa of each co-reactant for 10 s. optB88-vdW is close kin to rev-vdW-DF2, and RPBE has no dispersion, which can give a molecule a false barrier to landing. The model has only the film's own surface and buries free carbon only where a quantity says so, so it can miss the decomposition that ends a real window. It assumes that by-products never return, so that an uphill cycle can run, that a dose of Si or B limits itself, and that just one layer of a compound film can react in a cycle, and mixes freely. It also assumes that H and a co-reactant's own species don't crowd the precursor's, though in DFT's layers they do. Many windows rest on that, so a note gives rev-vdW-DF2's value with shared crowding where it differs. Each cycle has its own list of steps, whose choice can change a carbon-bearing precursor's growth hundreds of times, and decide whether there is any. A full layer can jam, since a step's products need their whole size in it, which can give a false lack of growth. Growth can be very sensitive to those sizes: making one residue 7% smaller cut one cycle's a hundredfold, and giving fragments that differ only in H their own sizes, in place of one, moved some onsets by over 200 K, in several functionals alike. Growth counts as the film's where it's near its composition, the precursor doesn't go on depositing with its residues, and no one foreign solid stays favoured, with over one atom a nm² of its foreign elements on the face, through all the doses (in unlimited growth, the precursor's) of the last cycle, or of most of the last ones where they swing. One usually is after some dose, so a real film may be impure. Growth doesn't count as self-limited where a longer dose of the precursor, or of a co-reactant with Al or Zn, was found to raise the deposit steeply, to several layers. All four functionals put every checked deposition from a halide, a carbonyl or RuO4 too far uphill, by about half of its enthalpy's mean size, so a lack of growth, or etching, may be false even where they agree. This model missed our pass mark against published processes (70% of each outcome right, and temperatures within 50 K, better than guessing their median and 75% in order). So did an earlier version, whose cases guided its changes. It ran at its own doses, on flat faces, and is fitted to no case, but wasn't built blind to any. Growth counted, self-limited or not, at any temperature that the paper tried, unless one foreign solid stayed favoured. The figures are rev-vdW-DF2's. Its new cases are too few for a pass. Of 6 processes that grew the metal, it grew it in 3, but all of those are just old cases with one more dose. In 6 that grew an oxide or a nitride, it grew no metal, but nothing else either. For 7 precursors, its temperatures of decomposition were a mean 219 K from the published ones (42% of the absolute temperature; +162 K with its sign), or 120 K (23%; +40 K) if their carbon can become graphite, against 85 K for guessing their median. Many of the published ones are only upper bounds, and one is disputed. On the old cases, which are no test of the changes, it grew the metal in 19 of the 24 that did (RPBE in 4, and rev-vdW-DF2 in 2 if every adsorbate crowds every other), and wrongly in 3 of the 11 that didn't. It was off by 78 K (16%; +58 K) in 18 lowest reported temperatures of growth, against 47 K for guessing, and by 267 K (50%; +255 K) in 8 of decomposition, or 126 K (24%; +37 K) with graphite, against 86 K. Temperatures outside 50 to 650 °C count as those ends, and without graphite 9 of the 15 precursors didn't decompose below 650 °C. Most of the processes that grew the metal burn the ligands of Ru, Rh or Ir, and none confirms the model's growth from a chloride, or of a silicide or an aluminide. The model also missed our pass mark on published processes for Co, Cu, Ni, Pt, W and four nitrides, with no silicide or aluminide among them. They were listed beforehand, but the model was then changed after runs on closely related cycles, and a few weren't calculated. In rev-vdW-DF2 it grew the metal in 13 of 15 that did (7 if every adsorbate crowds every other, and 4 in RPBE), though two of those were only a Cu precursor's own decomposition. The count stayed at 13 until more of nitrogen's steps were added, which made it 14, but that came after these results had been seen, so the gain is no test. It grew the metal in just 2 of 12 more that had been set aside as poorer tests. It grew a conducting nitride in 2 of 10 that did, and only from 450 °C. Of 28 that gave an oxide, another nitride or nothing, it wrongly grew the conductor in 11 (4 with that crowding), and nothing in 14. With O₂ or O₃ as the only co-reactant, all 12 processes of Co, Cu, Ni and W really gave oxides, but it gave the metal in 7. It was off by a mean 122 K (23% of the absolute temperature; +89 K with its sign) in 11 lowest reported temperatures of growth, most of all on the nitrides, against 79 K for guessing their median. In 11 temperatures of decomposition, many only bounds and none on Cu or Ni, it was off by 264 K (51%; +264 K), or 135 K (26%; +84 K) with graphite, against 66 K. Those figures count as 650 °C the 2 that didn't grow below that, and the 7 that didn't decompose (1 with graphite)."], "members": [{"member": "Hf(CH3)2Cp2", "note": "None up to 923 K in rev-vdW-DF2, r²SCAN+rVV10, optB88-vdW and RPBE. The cycles already deposit from 823 K in r²SCAN+rVV10 (solid HfC), and only the favouring of that solid keeps this from counting. How much of it would form wasn't calculated. The precursor's carbon has no sink in the model's main runs, so any that stays shuts the face, and limits the growth by assumption. A lack of deposition by the precursor alone, or a window's upper end, is therefore no sign that it's stable. In the other limit, if its carbon can also become graphite with no barrier, which may be too easy, the precursor alone first goes on depositing at 575 °C in rev-vdW-DF2. Only bare C atoms and chains become graphite, so any other fragments can jam the face, and delay that by over 100 K. "}, {"member": "Hf(CH3O)(MeCp)2(CH3)", "note": "None up to 923 K in rev-vdW-DF2, r²SCAN+rVV10, optB88-vdW and RPBE. The precursor's carbon has no sink in the model's main runs, so any that stays shuts the face, and limits the growth by assumption. A lack of deposition by the precursor alone, or a window's upper end, is therefore no sign that it's stable. In the other limit, if its carbon can also become graphite with no barrier, which may be too easy, the precursor alone first goes on depositing at 650 °C in rev-vdW-DF2. Only bare C atoms and chains become graphite, so any other fragments can jam the face, and delay that by over 100 K. "}, {"member": "Hf(N(CH3)2)3Cp", "note": "None up to 923 K in rev-vdW-DF2, r²SCAN+rVV10, optB88-vdW and RPBE. The precursor's carbon has no sink in the model's main runs, so any that stays shuts the face, and limits the growth by assumption. A lack of deposition by the precursor alone, or a window's upper end, is therefore no sign that it's stable. In the other limit, if its carbon can also become graphite with no barrier, which may be too easy, the precursor alone first goes on depositing at 575 °C in rev-vdW-DF2. Only bare C atoms and chains become graphite, so any other fragments can jam the face, and delay that by over 100 K. "}, {"member": "Hf(N(CH3)2)4", "note": "None up to 923 K in rev-vdW-DF2, optB88-vdW and RPBE. The cycles already deposit from 648 K in rev-vdW-DF2 (solid HfN) and 723 K in r²SCAN+rVV10 (solid HfN), and only the favouring of that solid keeps this from counting. How much of it would form wasn't calculated. At 650 °C in r²SCAN+rVV10 the deposit's ratio of Si to Hf is over an eighth off 1, so some or all of it is another silicide or the metal, though it counts as HfSi. Any metal from the precursor by itself grows at this compound face's rates, though it would soon cover the face, so such growth may be false. The precursor's carbon has no sink in the model's main runs, so any that stays shuts the face, and limits the growth by assumption. A lack of deposition by the precursor alone, or a window's upper end, is therefore no sign that it's stable. In the other limit, if its carbon can also become graphite with no barrier, which may be too easy, the precursor alone first goes on depositing at 250 °C in rev-vdW-DF2. Only bare C atoms and chains become graphite, so any other fragments can jam the face, and delay that by over 100 K. Near or below the simulated amounts of N*, DFT's layers rebuild the face or react, so their saturation is unsure, and a real face may go on reacting.", "r²SCAN+rVV10": 923.0}, {"member": "HfBr4", "note": "None up to 923 K in rev-vdW-DF2, r²SCAN+rVV10, optB88-vdW and RPBE. "}, {"member": "HfCl4", "note": "None up to 923 K in rev-vdW-DF2, r²SCAN+rVV10, optB88-vdW and RPBE. In rev-vdW-DF2 at 300 to 400 °C a dose converts or removes nearly all of the main solid in the one layer within reach, so with a deeper reach it might go on. Near or below the simulated amounts of Cl*, DFT's layers rebuild the face or react, so their saturation is unsure, and a real face may go on reacting."}, {"member": "HfCp2Cl2", "note": "None up to 923 K in r²SCAN+rVV10, optB88-vdW and RPBE. With shared crowding, none. At 500 °C rev-vdW-DF2 favours solid HfC after HfCp2Cl2, by 1.09 eV an atom; and HfC after Si2Cl6, by 1.51 eV an atom. The model keeps such atoms on top, for another dose to remove, so a real film may be less pure, or that solid. At 500 °C in rev-vdW-DF2 the deposit's ratio of Si to Hf is over an eighth off 1, so some or all of it is another silicide or the metal, though it counts as HfSi. The precursor's carbon has no sink in the model's main runs, so any that stays shuts the face, and limits the growth by assumption. A lack of deposition by the precursor alone, or a window's upper end, is therefore no sign that it's stable. In the other limit, if its carbon can also become graphite with no barrier, which may be too easy, the precursor alone first goes on depositing at 575 °C in rev-vdW-DF2. Only bare C atoms and chains become graphite, so any other fragments can jam the face, and delay that by over 100 K. In rev-vdW-DF2 at 500 °C more of the metal goes into Hf5Si4 than into HfSi. It counts as the film because the whole deposit is within 9 at.% of its composition.", "rev-vdW-DF2": 773.0}, {"member": "HfCpCl3", "note": "None up to 923 K in rev-vdW-DF2, optB88-vdW and RPBE. At 600 °C in r²SCAN+rVV10 the deposit's ratio of Si to Hf is over an eighth off 1, so some or all of it is another silicide or the metal, though it counts as HfSi. The precursor's carbon has no sink in the model's main runs, so any that stays shuts the face, and limits the growth by assumption. A lack of deposition by the precursor alone, or a window's upper end, is therefore no sign that it's stable. In the other limit, if its carbon can also become graphite with no barrier, which may be too easy, the precursor alone first goes on depositing at 575 °C in rev-vdW-DF2. Only bare C atoms and chains become graphite, so any other fragments can jam the face, and delay that by over 100 K. In rev-vdW-DF2 at 400 °C a dose converts or removes nearly all of the main solid in the one layer within reach, so with a deeper reach it might go on.", "r²SCAN+rVV10": 873.0}, {"member": "HfF4", "note": "None up to 923 K in rev-vdW-DF2, r²SCAN+rVV10, optB88-vdW and RPBE. In rev-vdW-DF2 HfF4's dose is over 10,000 times its vapour pressure at 50 to 225 °C, so it would probably just condense there. The model doesn't let it, so any growth there may be false."}, {"member": "HfI4", "note": "None up to 923 K in rev-vdW-DF2 and optB88-vdW. At 525 to 550 °C in r²SCAN+rVV10 the deposit's ratio of Si to Hf is over an eighth off 1, so some or all of it is another silicide or the metal, though it counts as HfSi. Whether the film grows up to 400 °C in rev-vdW-DF2 is reversed if a metal atom can join or leave the film with one halogen, as at a kink.", "r²SCAN+rVV10": 748.0, "RPBE": 723.0}]}, {"quantity": "the lowest temperature at which one dose of the precursor by itself leaves a C atom a nm² in broken ligands, in K", "methods_and_checks": ["Our own mean-field simulations of thermal ALD on one face of the film, every 25 °C from 50 to 650 °C, with rate constants from plane-wave DFT: rev-vdW-DF2's structures and vibrations, and each functional's single points. Doses are 10 Pa of the precursor for 2 s and 100 Pa of each co-reactant for 10 s. optB88-vdW is close kin to rev-vdW-DF2, and RPBE has no dispersion, which can give a molecule a false barrier to landing. The model has only the film's own surface and buries free carbon only where a quantity says so, so it can miss the decomposition that ends a real window. It assumes that by-products never return, so that an uphill cycle can run, that a dose of Si or B limits itself, and that just one layer of a compound film can react in a cycle, and mixes freely. It also assumes that H and a co-reactant's own species don't crowd the precursor's, though in DFT's layers they do. Many windows rest on that, so a note gives rev-vdW-DF2's value with shared crowding where it differs. Each cycle has its own list of steps, whose choice can change a carbon-bearing precursor's growth hundreds of times, and decide whether there is any. A full layer can jam, since a step's products need their whole size in it, which can give a false lack of growth. Growth can be very sensitive to those sizes: making one residue 7% smaller cut one cycle's a hundredfold, and giving fragments that differ only in H their own sizes, in place of one, moved some onsets by over 200 K, in several functionals alike. Growth counts as the film's where it's near its composition, the precursor doesn't go on depositing with its residues, and no one foreign solid stays favoured, with over one atom a nm² of its foreign elements on the face, through all the doses (in unlimited growth, the precursor's) of the last cycle, or of most of the last ones where they swing. One usually is after some dose, so a real film may be impure. Growth doesn't count as self-limited where a longer dose of the precursor, or of a co-reactant with Al or Zn, was found to raise the deposit steeply, to several layers. All four functionals put every checked deposition from a halide, a carbonyl or RuO4 too far uphill, by about half of its enthalpy's mean size, so a lack of growth, or etching, may be false even where they agree. This model missed our pass mark against published processes (70% of each outcome right, and temperatures within 50 K, better than guessing their median and 75% in order). So did an earlier version, whose cases guided its changes. It ran at its own doses, on flat faces, and is fitted to no case, but wasn't built blind to any. Growth counted, self-limited or not, at any temperature that the paper tried, unless one foreign solid stayed favoured. The figures are rev-vdW-DF2's. Its new cases are too few for a pass. Of 6 processes that grew the metal, it grew it in 3, but all of those are just old cases with one more dose. In 6 that grew an oxide or a nitride, it grew no metal, but nothing else either. For 7 precursors, its temperatures of decomposition were a mean 219 K from the published ones (42% of the absolute temperature; +162 K with its sign), or 120 K (23%; +40 K) if their carbon can become graphite, against 85 K for guessing their median. Many of the published ones are only upper bounds, and one is disputed. On the old cases, which are no test of the changes, it grew the metal in 19 of the 24 that did (RPBE in 4, and rev-vdW-DF2 in 2 if every adsorbate crowds every other), and wrongly in 3 of the 11 that didn't. It was off by 78 K (16%; +58 K) in 18 lowest reported temperatures of growth, against 47 K for guessing, and by 267 K (50%; +255 K) in 8 of decomposition, or 126 K (24%; +37 K) with graphite, against 86 K. Temperatures outside 50 to 650 °C count as those ends, and without graphite 9 of the 15 precursors didn't decompose below 650 °C. Most of the processes that grew the metal burn the ligands of Ru, Rh or Ir, and none confirms the model's growth from a chloride, or of a silicide or an aluminide. The model also missed our pass mark on published processes for Co, Cu, Ni, Pt, W and four nitrides, with no silicide or aluminide among them. They were listed beforehand, but the model was then changed after runs on closely related cycles, and a few weren't calculated. In rev-vdW-DF2 it grew the metal in 13 of 15 that did (7 if every adsorbate crowds every other, and 4 in RPBE), though two of those were only a Cu precursor's own decomposition. The count stayed at 13 until more of nitrogen's steps were added, which made it 14, but that came after these results had been seen, so the gain is no test. It grew the metal in just 2 of 12 more that had been set aside as poorer tests. It grew a conducting nitride in 2 of 10 that did, and only from 450 °C. Of 28 that gave an oxide, another nitride or nothing, it wrongly grew the conductor in 11 (4 with that crowding), and nothing in 14. With O₂ or O₃ as the only co-reactant, all 12 processes of Co, Cu, Ni and W really gave oxides, but it gave the metal in 7. It was off by a mean 122 K (23% of the absolute temperature; +89 K with its sign) in 11 lowest reported temperatures of growth, most of all on the nitrides, against 79 K for guessing their median. In 11 temperatures of decomposition, many only bounds and none on Cu or Ni, it was off by 264 K (51%; +264 K), or 135 K (26%; +84 K) with graphite, against 66 K. Those figures count as 650 °C the 2 that didn't grow below that, and the 7 that didn't decompose (1 with graphite)."], "members": [{"member": "Hf(CH3)2Cp2", "note": "None up to 923 K in RPBE. Perhaps lower in optB88-vdW. With shared crowding, 373 K. The precursor's carbon has no sink in the model's main runs, so any that stays shuts the face, and limits the growth by assumption. A lack of deposition by the precursor alone, or a window's upper end, is therefore no sign that it's stable. In the other limit, if its carbon can also become graphite with no barrier, which may be too easy, the precursor alone first goes on depositing at 575 °C in rev-vdW-DF2. Only bare C atoms and chains become graphite, so any other fragments can jam the face, and delay that by over 100 K."}, {"member": "Hf(CH3O)(MeCp)2(CH3)", "note": "None up to 923 K in RPBE. Perhaps lower in rev-vdW-DF2. With shared crowding, 373 K. The precursor's carbon has no sink in the model's main runs, so any that stays shuts the face, and limits the growth by assumption. A lack of deposition by the precursor alone, or a window's upper end, is therefore no sign that it's stable. In the other limit, if its carbon can also become graphite with no barrier, which may be too easy, the precursor alone first goes on depositing at 650 °C in rev-vdW-DF2. Only bare C atoms and chains become graphite, so any other fragments can jam the face, and delay that by over 100 K.", "optB88-vdW": 373.0}, {"member": "Hf(N(CH3)2)3Cp", "note": "None up to 923 K in RPBE. Perhaps lower in rev-vdW-DF2. The precursor's carbon has no sink in the model's main runs, so any that stays shuts the face, and limits the growth by assumption. A lack of deposition by the precursor alone, or a window's upper end, is therefore no sign that it's stable. In the other limit, if its carbon can also become graphite with no barrier, which may be too easy, the precursor alone first goes on depositing at 575 °C in rev-vdW-DF2. Only bare C atoms and chains become graphite, so any other fragments can jam the face, and delay that by over 100 K.", "r²SCAN+rVV10": 423.0}, {"member": "Hf(N(CH3)2)4", "note": "None up to 923 K in RPBE. Perhaps lower in rev-vdW-DF2, r²SCAN+rVV10 and optB88-vdW. With shared crowding, 473 K. Any metal from the precursor by itself grows at this compound face's rates, though it would soon cover the face, so such growth may be false. The precursor's carbon has no sink in the model's main runs, so any that stays shuts the face, and limits the growth by assumption. A lack of deposition by the precursor alone, or a window's upper end, is therefore no sign that it's stable. In the other limit, if its carbon can also become graphite with no barrier, which may be too easy, the precursor alone first goes on depositing at 250 °C in rev-vdW-DF2. Only bare C atoms and chains become graphite, so any other fragments can jam the face, and delay that by over 100 K. Near or below the simulated amounts of N*, DFT's layers rebuild the face or react, so their saturation is unsure, and a real face may go on reacting."}, {"member": "HfCp2Cl2", "note": "Perhaps lower in r²SCAN+rVV10 and optB88-vdW. With shared crowding, 373 K. The precursor's carbon has no sink in the model's main runs, so any that stays shuts the face, and limits the growth by assumption. A lack of deposition by the precursor alone, or a window's upper end, is therefore no sign that it's stable. In the other limit, if its carbon can also become graphite with no barrier, which may be too easy, the precursor alone first goes on depositing at 575 °C in rev-vdW-DF2. Only bare C atoms and chains become graphite, so any other fragments can jam the face, and delay that by over 100 K.", "RPBE": 723.0}, {"member": "HfCpCl3", "note": "None up to 923 K in RPBE. Perhaps lower in rev-vdW-DF2, r²SCAN+rVV10 and optB88-vdW. The precursor's carbon has no sink in the model's main runs, so any that stays shuts the face, and limits the growth by assumption. A lack of deposition by the precursor alone, or a window's upper end, is therefore no sign that it's stable. In the other limit, if its carbon can also become graphite with no barrier, which may be too easy, the precursor alone first goes on depositing at 575 °C in rev-vdW-DF2. Only bare C atoms and chains become graphite, so any other fragments can jam the face, and delay that by over 100 K."}]}, {"quantity": "the lowest temperature at which the precursor by itself goes on depositing if its carbon can also become graphite with no barrier, in K", "methods_and_checks": ["Our own mean-field simulations of thermal ALD on one face of the film, every 25 °C from 50 to 650 °C, with rate constants from plane-wave DFT: rev-vdW-DF2's structures and vibrations, and each functional's single points. Doses are 10 Pa of the precursor for 2 s and 100 Pa of each co-reactant for 10 s. optB88-vdW is close kin to rev-vdW-DF2, and RPBE has no dispersion, which can give a molecule a false barrier to landing. The model has only the film's own surface and buries free carbon only where a quantity says so, so it can miss the decomposition that ends a real window. It assumes that by-products never return, so that an uphill cycle can run, that a dose of Si or B limits itself, and that just one layer of a compound film can react in a cycle, and mixes freely. It also assumes that H and a co-reactant's own species don't crowd the precursor's, though in DFT's layers they do. Many windows rest on that, so a note gives rev-vdW-DF2's value with shared crowding where it differs. Each cycle has its own list of steps, whose choice can change a carbon-bearing precursor's growth hundreds of times, and decide whether there is any. A full layer can jam, since a step's products need their whole size in it, which can give a false lack of growth. Growth can be very sensitive to those sizes: making one residue 7% smaller cut one cycle's a hundredfold, and giving fragments that differ only in H their own sizes, in place of one, moved some onsets by over 200 K, in several functionals alike. Growth counts as the film's where it's near its composition, the precursor doesn't go on depositing with its residues, and no one foreign solid stays favoured, with over one atom a nm² of its foreign elements on the face, through all the doses (in unlimited growth, the precursor's) of the last cycle, or of most of the last ones where they swing. One usually is after some dose, so a real film may be impure. Growth doesn't count as self-limited where a longer dose of the precursor, or of a co-reactant with Al or Zn, was found to raise the deposit steeply, to several layers. All four functionals put every checked deposition from a halide, a carbonyl or RuO4 too far uphill, by about half of its enthalpy's mean size, so a lack of growth, or etching, may be false even where they agree. This model missed our pass mark against published processes (70% of each outcome right, and temperatures within 50 K, better than guessing their median and 75% in order). So did an earlier version, whose cases guided its changes. It ran at its own doses, on flat faces, and is fitted to no case, but wasn't built blind to any. Growth counted, self-limited or not, at any temperature that the paper tried, unless one foreign solid stayed favoured. The figures are rev-vdW-DF2's. Its new cases are too few for a pass. Of 6 processes that grew the metal, it grew it in 3, but all of those are just old cases with one more dose. In 6 that grew an oxide or a nitride, it grew no metal, but nothing else either. For 7 precursors, its temperatures of decomposition were a mean 219 K from the published ones (42% of the absolute temperature; +162 K with its sign), or 120 K (23%; +40 K) if their carbon can become graphite, against 85 K for guessing their median. Many of the published ones are only upper bounds, and one is disputed. On the old cases, which are no test of the changes, it grew the metal in 19 of the 24 that did (RPBE in 4, and rev-vdW-DF2 in 2 if every adsorbate crowds every other), and wrongly in 3 of the 11 that didn't. It was off by 78 K (16%; +58 K) in 18 lowest reported temperatures of growth, against 47 K for guessing, and by 267 K (50%; +255 K) in 8 of decomposition, or 126 K (24%; +37 K) with graphite, against 86 K. Temperatures outside 50 to 650 °C count as those ends, and without graphite 9 of the 15 precursors didn't decompose below 650 °C. Most of the processes that grew the metal burn the ligands of Ru, Rh or Ir, and none confirms the model's growth from a chloride, or of a silicide or an aluminide. The model also missed our pass mark on published processes for Co, Cu, Ni, Pt, W and four nitrides, with no silicide or aluminide among them. They were listed beforehand, but the model was then changed after runs on closely related cycles, and a few weren't calculated. In rev-vdW-DF2 it grew the metal in 13 of 15 that did (7 if every adsorbate crowds every other, and 4 in RPBE), though two of those were only a Cu precursor's own decomposition. The count stayed at 13 until more of nitrogen's steps were added, which made it 14, but that came after these results had been seen, so the gain is no test. It grew the metal in just 2 of 12 more that had been set aside as poorer tests. It grew a conducting nitride in 2 of 10 that did, and only from 450 °C. Of 28 that gave an oxide, another nitride or nothing, it wrongly grew the conductor in 11 (4 with that crowding), and nothing in 14. With O₂ or O₃ as the only co-reactant, all 12 processes of Co, Cu, Ni and W really gave oxides, but it gave the metal in 7. It was off by a mean 122 K (23% of the absolute temperature; +89 K with its sign) in 11 lowest reported temperatures of growth, most of all on the nitrides, against 79 K for guessing their median. In 11 temperatures of decomposition, many only bounds and none on Cu or Ni, it was off by 264 K (51%; +264 K), or 135 K (26%; +84 K) with graphite, against 66 K. Those figures count as 650 °C the 2 that didn't grow below that, and the 7 that didn't decompose (1 with graphite)."], "members": [{"member": "Hf(CH3)2Cp2", "note": "No temperature can be given in r²SCAN+rVV10 and RPBE. With shared crowding, 873 K. The precursor's carbon has no sink in the model's main runs, so any that stays shuts the face, and limits the growth by assumption. A lack of deposition by the precursor alone, or a window's upper end, is therefore no sign that it's stable. In the other limit, if its carbon can also become graphite with no barrier, which may be too easy, the precursor alone first goes on depositing at 575 °C in rev-vdW-DF2. Only bare C atoms and chains become graphite, so any other fragments can jam the face, and delay that by over 100 K.", "rev-vdW-DF2": 848.0, "optB88-vdW": 823.0}, {"member": "Hf(CH3O)(MeCp)2(CH3)", "note": "No temperature can be given in r²SCAN+rVV10 and RPBE. The precursor's carbon has no sink in the model's main runs, so any that stays shuts the face, and limits the growth by assumption. A lack of deposition by the precursor alone, or a window's upper end, is therefore no sign that it's stable. In the other limit, if its carbon can also become graphite with no barrier, which may be too easy, the precursor alone first goes on depositing at 650 °C in rev-vdW-DF2. Only bare C atoms and chains become graphite, so any other fragments can jam the face, and delay that by over 100 K.", "rev-vdW-DF2": 923.0, "optB88-vdW": 898.0}, {"member": "Hf(N(CH3)2)3Cp", "note": "No temperature can be given in RPBE. The precursor's carbon has no sink in the model's main runs, so any that stays shuts the face, and limits the growth by assumption. A lack of deposition by the precursor alone, or a window's upper end, is therefore no sign that it's stable. In the other limit, if its carbon can also become graphite with no barrier, which may be too easy, the precursor alone first goes on depositing at 575 °C in rev-vdW-DF2. Only bare C atoms and chains become graphite, so any other fragments can jam the face, and delay that by over 100 K.", "rev-vdW-DF2": 848.0, "r²SCAN+rVV10": 923.0, "optB88-vdW": 798.0}, {"member": "Hf(N(CH3)2)4", "note": "No temperature can be given in RPBE. With shared crowding, 548 K. Any metal from the precursor by itself grows at this compound face's rates, though it would soon cover the face, so such growth may be false. The precursor's carbon has no sink in the model's main runs, so any that stays shuts the face, and limits the growth by assumption. A lack of deposition by the precursor alone, or a window's upper end, is therefore no sign that it's stable. In the other limit, if its carbon can also become graphite with no barrier, which may be too easy, the precursor alone first goes on depositing at 250 °C in rev-vdW-DF2. Only bare C atoms and chains become graphite, so any other fragments can jam the face, and delay that by over 100 K. Near or below the simulated amounts of N*, DFT's layers rebuild the face or react, so their saturation is unsure, and a real face may go on reacting.", "rev-vdW-DF2": 523.0, "r²SCAN+rVV10": 623.0, "optB88-vdW": 548.0}, {"member": "HfCp2Cl2", "note": "No temperature can be given in r²SCAN+rVV10. With shared crowding, 798 K. The precursor's carbon has no sink in the model's main runs, so any that stays shuts the face, and limits the growth by assumption. A lack of deposition by the precursor alone, or a window's upper end, is therefore no sign that it's stable. In the other limit, if its carbon can also become graphite with no barrier, which may be too easy, the precursor alone first goes on depositing at 575 °C in rev-vdW-DF2. Only bare C atoms and chains become graphite, so any other fragments can jam the face, and delay that by over 100 K.", "rev-vdW-DF2": 848.0, "optB88-vdW": 748.0, "RPBE": 823.0}, {"member": "HfCpCl3", "note": "No temperature can be given in r²SCAN+rVV10 and RPBE. The precursor's carbon has no sink in the model's main runs, so any that stays shuts the face, and limits the growth by assumption. A lack of deposition by the precursor alone, or a window's upper end, is therefore no sign that it's stable. In the other limit, if its carbon can also become graphite with no barrier, which may be too easy, the precursor alone first goes on depositing at 575 °C in rev-vdW-DF2. Only bare C atoms and chains become graphite, so any other fragments can jam the face, and delay that by over 100 K.", "rev-vdW-DF2": 848.0, "optB88-vdW": 798.0}], "agreement": {"margin": 25.0, "all methods but RPBE": {"on_each_member's_sign": {"agree": 6, "disagree": 0}, "on_each_pair's_order": {"agree": 9, "disagree": 0, "too_close_to_tell": 6}}, "all methods": {"on_each_member's_sign": {"agree": 6, "disagree": 0}, "on_each_pair's_order": {"agree": 9, "disagree": 0, "too_close_to_tell": 6}}, "optB88-vdW against rev-vdW-DF2": {"on_each_member's_sign": {"agree": 6, "disagree": 0}, "on_each_pair's_order": {"agree": 9, "disagree": 0, "too_close_to_tell": 6}, "mean_difference": -37.5, "mean_absolute_difference_as_percent_of_the_mean_size": 5.7, "mean_absolute_difference_in_changes_between_members_as_percent_of_their_mean_size": 36.2}, "r²SCAN+rVV10 against rev-vdW-DF2": {"on_each_member's_sign": {"agree": 2, "disagree": 0}, "on_each_pair's_order": {"agree": 1, "disagree": 0}, "mean_difference": 87.5, "mean_absolute_difference_as_percent_of_the_mean_size": 12.8, "mean_absolute_difference_in_changes_between_members_as_percent_of_their_mean_size": 7.7}}}, {"quantity": "the width of the film's window of self-limited growth up to 400 °C, in K (25 for each temperature in it)", "methods_and_checks": ["Our own mean-field simulations of thermal ALD on one face of the film, every 25 °C from 50 to 650 °C, with rate constants from plane-wave DFT: rev-vdW-DF2's structures and vibrations, and each functional's single points. Doses are 10 Pa of the precursor for 2 s and 100 Pa of each co-reactant for 10 s. optB88-vdW is close kin to rev-vdW-DF2, and RPBE has no dispersion, which can give a molecule a false barrier to landing. The model has only the film's own surface and buries free carbon only where a quantity says so, so it can miss the decomposition that ends a real window. It assumes that by-products never return, so that an uphill cycle can run, that a dose of Si or B limits itself, and that just one layer of a compound film can react in a cycle, and mixes freely. It also assumes that H and a co-reactant's own species don't crowd the precursor's, though in DFT's layers they do. Many windows rest on that, so a note gives rev-vdW-DF2's value with shared crowding where it differs. Each cycle has its own list of steps, whose choice can change a carbon-bearing precursor's growth hundreds of times, and decide whether there is any. A full layer can jam, since a step's products need their whole size in it, which can give a false lack of growth. Growth can be very sensitive to those sizes: making one residue 7% smaller cut one cycle's a hundredfold, and giving fragments that differ only in H their own sizes, in place of one, moved some onsets by over 200 K, in several functionals alike. Growth counts as the film's where it's near its composition, the precursor doesn't go on depositing with its residues, and no one foreign solid stays favoured, with over one atom a nm² of its foreign elements on the face, through all the doses (in unlimited growth, the precursor's) of the last cycle, or of most of the last ones where they swing. One usually is after some dose, so a real film may be impure. Growth doesn't count as self-limited where a longer dose of the precursor, or of a co-reactant with Al or Zn, was found to raise the deposit steeply, to several layers. All four functionals put every checked deposition from a halide, a carbonyl or RuO4 too far uphill, by about half of its enthalpy's mean size, so a lack of growth, or etching, may be false even where they agree. This model missed our pass mark against published processes (70% of each outcome right, and temperatures within 50 K, better than guessing their median and 75% in order). So did an earlier version, whose cases guided its changes. It ran at its own doses, on flat faces, and is fitted to no case, but wasn't built blind to any. Growth counted, self-limited or not, at any temperature that the paper tried, unless one foreign solid stayed favoured. The figures are rev-vdW-DF2's. Its new cases are too few for a pass. Of 6 processes that grew the metal, it grew it in 3, but all of those are just old cases with one more dose. In 6 that grew an oxide or a nitride, it grew no metal, but nothing else either. For 7 precursors, its temperatures of decomposition were a mean 219 K from the published ones (42% of the absolute temperature; +162 K with its sign), or 120 K (23%; +40 K) if their carbon can become graphite, against 85 K for guessing their median. Many of the published ones are only upper bounds, and one is disputed. On the old cases, which are no test of the changes, it grew the metal in 19 of the 24 that did (RPBE in 4, and rev-vdW-DF2 in 2 if every adsorbate crowds every other), and wrongly in 3 of the 11 that didn't. It was off by 78 K (16%; +58 K) in 18 lowest reported temperatures of growth, against 47 K for guessing, and by 267 K (50%; +255 K) in 8 of decomposition, or 126 K (24%; +37 K) with graphite, against 86 K. Temperatures outside 50 to 650 °C count as those ends, and without graphite 9 of the 15 precursors didn't decompose below 650 °C. Most of the processes that grew the metal burn the ligands of Ru, Rh or Ir, and none confirms the model's growth from a chloride, or of a silicide or an aluminide. The model also missed our pass mark on published processes for Co, Cu, Ni, Pt, W and four nitrides, with no silicide or aluminide among them. They were listed beforehand, but the model was then changed after runs on closely related cycles, and a few weren't calculated. In rev-vdW-DF2 it grew the metal in 13 of 15 that did (7 if every adsorbate crowds every other, and 4 in RPBE), though two of those were only a Cu precursor's own decomposition. The count stayed at 13 until more of nitrogen's steps were added, which made it 14, but that came after these results had been seen, so the gain is no test. It grew the metal in just 2 of 12 more that had been set aside as poorer tests. It grew a conducting nitride in 2 of 10 that did, and only from 450 °C. Of 28 that gave an oxide, another nitride or nothing, it wrongly grew the conductor in 11 (4 with that crowding), and nothing in 14. With O₂ or O₃ as the only co-reactant, all 12 processes of Co, Cu, Ni and W really gave oxides, but it gave the metal in 7. It was off by a mean 122 K (23% of the absolute temperature; +89 K with its sign) in 11 lowest reported temperatures of growth, most of all on the nitrides, against 79 K for guessing their median. In 11 temperatures of decomposition, many only bounds and none on Cu or Ni, it was off by 264 K (51%; +264 K), or 135 K (26%; +84 K) with graphite, against 66 K. Those figures count as 650 °C the 2 that didn't grow below that, and the 7 that didn't decompose (1 with graphite)."], "members": [{"member": "Hf(CH3)2Cp2", "note": "The precursor's carbon has no sink in the model's main runs, so any that stays shuts the face, and limits the growth by assumption. A lack of deposition by the precursor alone, or a window's upper end, is therefore no sign that it's stable. In the other limit, if its carbon can also become graphite with no barrier, which may be too easy, the precursor alone first goes on depositing at 575 °C in rev-vdW-DF2. Only bare C atoms and chains become graphite, so any other fragments can jam the face, and delay that by over 100 K. ", "rev-vdW-DF2": 0.0, "r²SCAN+rVV10": 0.0, "optB88-vdW": 0.0, "RPBE": 0.0}, {"member": "Hf(CH3O)(MeCp)2(CH3)", "note": "The precursor's carbon has no sink in the model's main runs, so any that stays shuts the face, and limits the growth by assumption. A lack of deposition by the precursor alone, or a window's upper end, is therefore no sign that it's stable. In the other limit, if its carbon can also become graphite with no barrier, which may be too easy, the precursor alone first goes on depositing at 650 °C in rev-vdW-DF2. Only bare C atoms and chains become graphite, so any other fragments can jam the face, and delay that by over 100 K. ", "rev-vdW-DF2": 0.0, "r²SCAN+rVV10": 0.0, "optB88-vdW": 0.0, "RPBE": 0.0}, {"member": "Hf(N(CH3)2)3Cp", "note": "The precursor's carbon has no sink in the model's main runs, so any that stays shuts the face, and limits the growth by assumption. A lack of deposition by the precursor alone, or a window's upper end, is therefore no sign that it's stable. In the other limit, if its carbon can also become graphite with no barrier, which may be too easy, the precursor alone first goes on depositing at 575 °C in rev-vdW-DF2. Only bare C atoms and chains become graphite, so any other fragments can jam the face, and delay that by over 100 K. ", "rev-vdW-DF2": 0.0, "r²SCAN+rVV10": 0.0, "optB88-vdW": 0.0, "RPBE": 0.0}, {"member": "Hf(N(CH3)2)4", "note": "At 650 °C in r²SCAN+rVV10 the deposit's ratio of Si to Hf is over an eighth off 1, so some or all of it is another silicide or the metal, though it counts as HfSi. Any metal from the precursor by itself grows at this compound face's rates, though it would soon cover the face, so such growth may be false. The precursor's carbon has no sink in the model's main runs, so any that stays shuts the face, and limits the growth by assumption. A lack of deposition by the precursor alone, or a window's upper end, is therefore no sign that it's stable. In the other limit, if its carbon can also become graphite with no barrier, which may be too easy, the precursor alone first goes on depositing at 250 °C in rev-vdW-DF2. Only bare C atoms and chains become graphite, so any other fragments can jam the face, and delay that by over 100 K. Near or below the simulated amounts of N*, DFT's layers rebuild the face or react, so their saturation is unsure, and a real face may go on reacting.", "rev-vdW-DF2": 0.0, "r²SCAN+rVV10": 0.0, "optB88-vdW": 0.0, "RPBE": 0.0}, {"member": "HfBr4", "rev-vdW-DF2": 0.0, "r²SCAN+rVV10": 0.0, "optB88-vdW": 0.0, "RPBE": 0.0}, {"member": "HfCl4", "note": "In rev-vdW-DF2 at 300 to 400 °C a dose converts or removes nearly all of the main solid in the one layer within reach, so with a deeper reach it might go on. Near or below the simulated amounts of Cl*, DFT's layers rebuild the face or react, so their saturation is unsure, and a real face may go on reacting.", "rev-vdW-DF2": 0.0, "r²SCAN+rVV10": 0.0, "optB88-vdW": 0.0, "RPBE": 0.0}, {"member": "HfCp2Cl2", "note": "At 500 °C in rev-vdW-DF2 the deposit's ratio of Si to Hf is over an eighth off 1, so some or all of it is another silicide or the metal, though it counts as HfSi. The precursor's carbon has no sink in the model's main runs, so any that stays shuts the face, and limits the growth by assumption. A lack of deposition by the precursor alone, or a window's upper end, is therefore no sign that it's stable. In the other limit, if its carbon can also become graphite with no barrier, which may be too easy, the precursor alone first goes on depositing at 575 °C in rev-vdW-DF2. Only bare C atoms and chains become graphite, so any other fragments can jam the face, and delay that by over 100 K. In rev-vdW-DF2 at 500 °C more of the metal goes into Hf5Si4 than into HfSi. It counts as the film because the whole deposit is within 9 at.% of its composition.", "rev-vdW-DF2": 0.0, "r²SCAN+rVV10": 0.0, "optB88-vdW": 0.0, "RPBE": 0.0}, {"member": "HfCpCl3", "note": "At 600 °C in r²SCAN+rVV10 the deposit's ratio of Si to Hf is over an eighth off 1, so some or all of it is another silicide or the metal, though it counts as HfSi. The precursor's carbon has no sink in the model's main runs, so any that stays shuts the face, and limits the growth by assumption. A lack of deposition by the precursor alone, or a window's upper end, is therefore no sign that it's stable. In the other limit, if its carbon can also become graphite with no barrier, which may be too easy, the precursor alone first goes on depositing at 575 °C in rev-vdW-DF2. Only bare C atoms and chains become graphite, so any other fragments can jam the face, and delay that by over 100 K. In rev-vdW-DF2 at 400 °C a dose converts or removes nearly all of the main solid in the one layer within reach, so with a deeper reach it might go on.", "rev-vdW-DF2": 0.0, "r²SCAN+rVV10": 0.0, "optB88-vdW": 0.0, "RPBE": 0.0}, {"member": "HfF4", "note": "In rev-vdW-DF2 HfF4's dose is over 10,000 times its vapour pressure at 50 to 225 °C, so it would probably just condense there. The model doesn't let it, so any growth there may be false.", "rev-vdW-DF2": 0.0, "r²SCAN+rVV10": 0.0, "optB88-vdW": 0.0, "RPBE": 0.0}, {"member": "HfI4", "note": "At 525 to 550 °C in r²SCAN+rVV10 the deposit's ratio of Si to Hf is over an eighth off 1, so some or all of it is another silicide or the metal, though it counts as HfSi. Whether the film grows up to 400 °C in rev-vdW-DF2 is reversed if a metal atom can join or leave the film with one halogen, as at a kink.", "rev-vdW-DF2": 0.0, "r²SCAN+rVV10": 0.0, "optB88-vdW": 0.0, "RPBE": 0.0}], "agreement": {"margin": 25.0, "all methods but RPBE": {"on_each_member's_sign": {"agree": 0, "disagree": 0, "too_close_to_tell": 10}, "on_each_pair's_order": {"agree": 0, "disagree": 0, "too_close_to_tell": 45}}, "all methods": {"on_each_member's_sign": {"agree": 0, "disagree": 0, "too_close_to_tell": 10}, "on_each_pair's_order": {"agree": 0, "disagree": 0, "too_close_to_tell": 45}}, "r²SCAN+rVV10 against rev-vdW-DF2": {"on_each_member's_sign": {"agree": 0, "disagree": 0, "too_close_to_tell": 10}, "on_each_pair's_order": {"agree": 0, "disagree": 0, "too_close_to_tell": 45}, "mean_difference": 0.0, "mean_absolute_difference_as_percent_of_the_mean_size": null, "mean_absolute_difference_in_changes_between_members_as_percent_of_their_mean_size": null}, "optB88-vdW against rev-vdW-DF2": {"on_each_member's_sign": {"agree": 0, "disagree": 0, "too_close_to_tell": 10}, "on_each_pair's_order": {"agree": 0, "disagree": 0, "too_close_to_tell": 45}, "mean_difference": 0.0, "mean_absolute_difference_as_percent_of_the_mean_size": null, "mean_absolute_difference_in_changes_between_members_as_percent_of_their_mean_size": null}, "RPBE against rev-vdW-DF2": {"on_each_member's_sign": {"agree": 0, "disagree": 0, "too_close_to_tell": 10}, "on_each_pair's_order": {"agree": 0, "disagree": 0, "too_close_to_tell": 45}, "mean_difference": 0.0, "mean_absolute_difference_as_percent_of_the_mean_size": null, "mean_absolute_difference_in_changes_between_members_as_percent_of_their_mean_size": null}}}]}